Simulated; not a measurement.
{"material": "amorphous Si₆₀Ta₂₅La₁₅ oxide", "family": "silicate, aluminate and oxynitride glasses", "design": {"Al": 0, "Mg": 0, "Sr": 0, "La": 15, "Y": 0, "Sc": 0, "Ta": 25, "Ti": 0, "nitrogen": 0}, "nominal_atomic_percent": {"Si": 19.67, "Ta": 8.2, "La": 4.92, "O": 67.21}, "method": "One small cell of this glass, which a learned potential quenched from the melt. r²SCAN in the DFT code relaxed the atoms without spin, in a cell whose volume the potential had set, and HSE06 was run on the result. A gap lies between a cell's highest filled and lowest empty levels at Γ, so tail and defect states count. The formation energy is from the elements' crystals and O₂ and N₂ molecules, with no correction. The quench is many orders of magnitude faster than any real melt's, and the glass has no hydrogen or pores, so a deposited film may be denser or lighter. This composition may crystallise or unmix when it is really melted.", "check_against_measurements": "None of these values has been checked against measurements.", "atoms_in_the_cell": {"La": 4, "O": 51, "Si": 15, "Ta": 6}, "shows_crystalline_order": false, "formation_energy_ev_per_atom": -3.056, "r2scan_gap_ev": 4.305, "hse06_gap_ev": 5.465, "relaxation": {"converged": true, "steps": 8, "energy_change_ev": -0.25, "largest_force_left_ev_per_angstrom": 0.036}, "structure_from_the_learned_potential": {"cubic_cell_side_angstrom": 10.541, "positions_angstrom": {"La": [[4.691, 6.772, 5.433], [8.309, 0.835, 7.308], [1.079, 6.382, 6.296], [6.574, 6.995, 1.96]], "O": [[5.513, 1.448, 6.851], [10.399, 3.577, 2.002], [3.191, 5.234, 6.466], [7.926, 3.801, 3.632], [8.222, 6.347, 3.876], [5.659, 2.91, 2.704], [5.278, 0.515, 3.557], [5.699, 5.433, 3.52], [3.667, 5.485, 9.237], [9.992, 1.094, 1.41], [2.01, 2.07, 1.54], [1.986, 3.783, 8.101], [3.388, 7.813, 0.177], [0.43, 2.662, 10.058], [9.849, 9.426, 10.452], [9.991, 2.82, 7.308], [2.701, 1.327, 7.04], [4.527, 1.099, 1.116], [0.557, 8.962, 6.735], [4.283, 10.001, 5.696], [5.593, 5.56, 0.61], [0.444, 9.051, 4.094], [9.069, 10.301, 5.492], [3.039, 5.585, 1.316], [7.171, 0.92, 1.795], [8.216, 9.187, 8.346], [2.681, 1.408, 9.676], [5.73, 8.113, 9.066], [7.243, 9.208, 0.372], [0.876, 6.451, 0.158], [9.134, 4.645, 8.98], [5.811, 3.596, 5.298], [3.965, 3.417, 0.224], [5.235, 8.399, 3.703], [6.848, 6.758, 6.164], [9.019, 5.829, 1.401], [4.277, 10.195, 8.303], [0.179, 5.314, 4.259], [1.877, 9.099, 9.162], [2.425, 7.406, 4.681], [8.103, 1.227, 9.642], [7.971, 7.028, 9.915], [7.408, 3.263, 7.35], [9.409, 7.617, 5.671], [3.355, 7.599, 7.386], [8.998, 5.218, 6.383], [0.078, 0.499, 8.253], [1.678, 7.791, 2.177], [10.296, 7.178, 8.535], [4.82, 3.725, 7.804], [2.947, 9.723, 3.46]], "Si": [[3.417, 4.548, 7.912], [0.45, 2.348, 1.115], [3.297, 1.99, 0.527], [1.893, 8.492, 3.605], [6.283, 3.952, 3.759], [7.27, 8.429, 9.439], [8.266, 6.475, 5.521], [5.856, 3.05, 6.799], [4.108, 0.511, 6.944], [4.458, 9.783, 4.071], [2.229, 6.943, 0.938], [10.095, 9.098, 5.448], [5.678, 1.359, 2.245], [8.914, 4.001, 7.488], [4.145, 5.011, 0.232]], "Ta": [[0.111, 9.113, 8.736], [9.628, 6.105, 10.047], [9.442, 4.854, 3.05], [8.485, 0.251, 0.547], [3.799, 8.462, 8.915], [1.342, 1.988, 8.439]]}}, "structure_relaxed_by_dft": {"cubic_cell_side_angstrom": 10.541, "positions_angstrom": {"La": [[4.692, 6.708, 5.416], [8.307, 0.81, 7.331], [1.011, 6.329, 6.242], [6.569, 7.022, 1.971]], "O": [[5.546, 1.462, 6.821], [10.358, 3.635, 1.899], [3.121, 5.285, 6.524], [7.908, 3.782, 3.545], [8.195, 6.312, 3.887], [5.598, 2.891, 2.71], [5.249, 0.479, 3.546], [5.685, 5.425, 3.503], [3.694, 5.468, 9.258], [9.998, 1.114, 1.495], [1.996, 2.131, 1.524], [2.011, 3.775, 8.163], [3.312, 7.791, 0.158], [0.407, 2.56, 10.032], [9.887, 9.499, 10.381], [10.0, 2.836, 7.304], [2.73, 1.339, 7.054], [4.465, 1.072, 1.136], [0.579, 8.898, 6.723], [4.266, 10.013, 5.699], [5.612, 5.584, 0.606], [0.401, 9.007, 4.084], [9.091, 10.302, 5.527], [3.06, 5.56, 1.333], [7.115, 0.93, 1.751], [8.139, 9.225, 8.331], [2.686, 1.438, 9.666], [5.741, 8.131, 9.205], [7.327, 9.185, 0.424], [0.891, 6.335, 0.159], [9.169, 4.656, 8.967], [5.851, 3.605, 5.276], [4.015, 3.409, 0.227], [5.207, 8.371, 3.741], [6.825, 6.711, 6.19], [9.014, 5.96, 1.404], [4.362, 10.238, 8.313], [0.148, 5.304, 4.191], [1.938, 9.182, 9.152], [2.392, 7.373, 4.708], [8.199, 1.249, 9.699], [7.988, 7.025, 9.847], [7.418, 3.261, 7.347], [9.358, 7.619, 5.674], [3.479, 7.649, 7.451], [8.992, 5.204, 6.366], [0.095, 0.494, 8.162], [1.64, 7.717, 2.199], [10.324, 7.204, 8.578], [4.809, 3.751, 7.742], [2.917, 9.67, 3.469]], "Si": [[3.412, 4.566, 7.933], [0.43, 2.357, 1.111], [3.285, 2.01, 0.531], [1.855, 8.446, 3.619], [6.276, 3.946, 3.721], [7.299, 8.46, 9.475], [8.228, 6.47, 5.523], [5.873, 3.064, 6.78], [4.131, 0.525, 6.945], [4.424, 9.755, 4.08], [2.21, 6.888, 0.95], [10.091, 9.085, 5.465], [5.638, 1.341, 2.242], [8.915, 4.003, 7.481], [4.167, 5.014, 0.251]], "Ta": [[0.196, 9.155, 8.72], [9.635, 6.132, 10.032], [9.402, 4.891, 2.99], [8.526, 0.272, 0.594], [3.862, 8.511, 8.957], [1.344, 1.991, 8.426]]}}, "run_times": ["a learned potential's quench at 7 K/ps in LAMMPS, 4 melts to a run, 4 runs (396 to 400 atoms): 3,525 to 4,287 s each on 4 vCPUs (AMD EPYC, Intel Xeon).", "a learned potential's quench of 6 small cells in LAMMPS (79 atoms): 254 s on 4 vCPUs (AMD EPYC).", "r²SCAN relaxation, 6 runs (76 to 79 atoms): 44 to 79 s each on 16 vCPUs (AMD EPYC, Intel Xeon).", "r²SCAN single point, 6 runs (76 to 79 atoms): 5 to 12 s each on 16 vCPUs (AMD EPYC, Intel Xeon).", "HSE06 single point, 6 runs (76 to 79 atoms): 14 to 29 s each on 16 vCPUs (AMD EPYC, Intel Xeon)."]}